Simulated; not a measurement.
{"material": "P6₃/mmc PtSb(10-10) on Pnma GeS(100)", "family": "metals on semiconductors and insulators", "design": {"substrate": "GeS", "film": "PtSb", "fit": 1}, "method": "One abrupt interface between two stoichiometric slabs in vacuum, at 0 K, with the film strained to the substrate. Indices are on the axes of each space group's standard setting. Each crystal was relaxed beforehand in r²SCAN+rVV10 in VASP. The learned potential PET-MAD ranked its faces and endings, and with D3 chose the arrangement, and but for magnetic metals and some other magnets set the film's thinning and inner displacements and each slab's far face, which DFT holds as they are. r²SCAN+rVV10 in our DFT code (PAW, 480 eV, dipole correction) relaxed up to 6 Å on each side of the interface, and the same atoms of each slab alone, for up to three pairs of endings. The values are those of the pair with the highest work of separation less the cost of its two cuts, which is the potential's less what the bare slabs gain in DFT. Band edges are those of the unstrained bulk crystals in HSE06, plus any spin–orbit shift from r²SCAN in VASP, lined up by the atoms' potentials in each slab's middle, and followed to the interface along any field there.", "check_against_measurements": {"summary": "The barriers were compared with published measurements on 249 pairs, whatever face was measured and with a pair's two barriers related by its measured gap, and were 0.45 eV off for electrons and 0.53 for holes (root mean square), with the largest misses on wide gaps. Their differences between two substrates under one metal beat predicting none, though for electrons only narrowly without the gaps of over 5 eV, but those between two metals on one substrate didn't: they were 0.44 eV off against 0.38, though 70% of those measured at 0.2 eV or more had the right sign. The works were compared with those of 62 pairs, mostly from liquid drops on ceramics or glass and then raised by 28% (the median by which the solid metals' calculated surface energies exceed their liquids' measured surface tensions), and were 0.76 J/m² too high on average, most of all on nitrides, SiC and diamond, and their differences were worse than predicting none (1.04 against 0.54 J/m²). The dipole is unchecked. Where two metals' barriers were calculated to differ by 0.65 eV or more, the measured difference was typically a third of that, so a ranking of metals is the calculation's, and may not hold in real contacts. The 25 electron barriers that were calculated at 0.6 eV or less, with 1.5 eV or more for holes, were 0.5 eV too low on average. About a fifth of the library was added after this comparison: most of its magnets, ordered alloys and semimetals, every crystal of over 24 atoms, and those with Pr, Nd or a noble gas. Eleven electron barriers with those metals, seven of them Cr's, were then 0.77 eV off, or 0.43 without Cr on BN, which was 2.2 eV too low. Three more were stopped unfinished.", "properties": {"electron barrier": {"bar": "missed, with an error in a change of substrate of 0.63 eV, against a bar of 0.40 and 1.31 for predicting no change", "least_change_taken_as_resolved": "0.65 eV"}, "hole barrier": {"bar": "missed, with an error in a change of substrate of 0.80 eV, against a bar of 0.40 and 1.71 for predicting no change", "least_change_taken_as_resolved": "0.8 eV"}}, "failed": {"a barrier's change between two metals on one substrate": "an error of 0.44 eV, against a bar of 0.40 and 0.38 for predicting no change", "work of separation": "an error in a change of 1.04 J/m², against a bar of 0.45 and 0.54 for predicting no change"}}, "known_limit": "Against measurements of liquid metals on crystals with a gap, this method's works of separation did worse than predicting no change. They are those of ideal, clean faces, and can be many times the measured ones, above all on diamond, SiC and nitrides.", "warnings": ["Nothing tests how far the two crystals would react in time, or whether this interface could be grown. Other faces, endings or oxygen contents can give very different values."], "substrate": {"formula": "GeS", "space_group": "Pnma", "lattice_lengths_A": [10.519, 3.602, 4.409], "face": "(100)", "cells_in_the_ending": 1, "outer_planes_before_relaxing": "GeS, GeS at 2.5 Å", "on_the_relaxed_bare_face": "each element's outermost atom lies at a depth of 0.0 Å for Ge and 0.3 Å for S", "hse06_gap_eV": 1.69, "r2scan_rvv10_gap_without_spin_orbit_coupling_eV": 1.3, "spin_orbit_coupling_included": true, "bare_ionisation_energy_eV": 5.16, "bare_electron_affinity_eV": 3.47}, "film": {"formula": "PtSb", "space_group": "P6_3/mmc", "lattice_lengths_A": [4.16, 4.16, 5.52], "face": "(10-10)", "cells_in_the_ending": 1, "outer_planes_before_relaxing": "Sb, Pt₂ at 1.2 Å, Sb at 2.4 Å", "on_the_relaxed_bare_face": "each element's outermost atom lies at a depth of 0.0 Å for Sb and 1.2 Å for Pt", "note": "The lattice lengths are the unstrained crystal's, and the bare levels the strained film's.", "bare_work_function_eV": 4.65}, "fit": "4 cells of PtSb(10-10) on 6 of GeS(100), with [1-21-3] along [010], in 95.3 Å² and 184 atoms; the film is strained by +4.6% and −0.8% in the plane and −1.9% along its normal", "values": {"electron_barrier_eV": 1.0, "hole_barrier_eV": 0.69, "work_of_separation_J_per_m2": 0.42, "shortest_distance_across_A": 3.08, "interface_dipole_eV": 0.18}, "standard_errors": {}, "definitions": {"electron_barrier_eV": "The substrate's conduction edge less the Fermi level.", "hole_barrier_eV": "The Fermi level less the substrate's valence edge.", "work_of_separation_J_per_m2": "The energy to part the interface into two relaxed slabs, with the film still strained.", "shortest_distance_across_A": "The shortest distance between an atom of the substrate and one of the film.", "interface_dipole_eV": "How far joining raises the film's levels against the substrate's, from where a common vacuum level puts them."}, "search": ["the learned potential PET-MAD, with D3's dispersion, relaxed 32 placings, and has a work of separation of 0.40 J/m² for this one", "GeS ends, before relaxing and in one cell of its face, in GeS, GeS at 2.5 Å", "PtSb ends, before relaxing and in one cell of its face, in Sb, Pt₂ at 1.2 Å, Sb at 2.4 Å"], "other_endings": [], "bonding": "shortest distance across 3.08 Å (Sb–Ge, the film's atom first); contacts within 1.17 times their covalent radii and 0.7 Å of both atoms' shortest: none", "structure": {"cell_A": [[-7.204, 0.0, 0.0], [-3.602, -13.228, 0.0], [0.0, 0.0, 53.76]], "symbols": "Ge S S Ge Ge S S Ge Ge S S Ge Ge S S Ge Ge S S Ge Ge S S Ge Ge S S Ge Ge S S Ge Ge S S Ge Ge S S Ge Ge S S Ge Ge S S Ge Ge S S Ge Ge S S Ge Ge S S Ge Ge S S Ge Ge S S Ge Ge S S Ge Ge S S Ge Ge S S Ge Ge S S Ge Ge S S Ge Ge S S Ge Ge S S Ge Ge S S Ge Ge S S Ge Ge S S Ge Ge S S Ge Ge S S Ge Ge S S Ge Sb Pt Pt Sb Sb Pt Pt Sb Sb Pt Pt Sb Sb Pt Pt Sb Sb Pt Pt Sb Sb Pt Pt Sb Sb Pt Pt Sb Sb Pt Pt Sb Sb Pt Pt Sb Sb Pt Pt Sb Sb Pt Pt Sb Sb Pt Pt Sb Sb Pt Pt Sb Sb Pt Pt Sb Sb Pt Pt Sb Sb Pt Pt Sb", "substrate_atoms": 120, "positions_from_the_learned_potential_A": [[-4.5, -6.17, 7.2], [-6.3, -4.57, 7.51], [-4.5, -6.76, 9.54], [-6.3, -8.36, 9.85], [-4.5, -4.99, 12.57], [-6.3, -6.58, 12.86], [-4.5, -8.79, 14.93], [-6.3, -7.19, 15.23], [-4.5, -6.03, 17.83], [-6.3, -4.44, 18.12], [-4.5, -6.64, 20.19], [-6.3, -8.24, 20.49], [-4.5, -4.99, 23.09], [-6.3, -6.58, 23.38], [-4.5, -8.79, 25.45], [-6.3, -7.19, 25.75], [-4.51, -6.12, 28.48], [-6.3, -4.52, 28.75], [-4.49, -6.72, 30.85], [-6.29, -8.33, 31.14], [-4.5, -1.76, 7.2], [-6.3, -0.16, 7.51], [-4.5, -2.35, 9.54], [-6.3, -3.95, 9.85], [-4.5, -0.58, 12.57], [-6.3, -2.17, 12.86], [-4.5, -4.38, 14.93], [-6.3, -2.78, 15.23], [-4.5, -1.63, 17.83], [-6.3, -0.03, 18.12], [-4.5, -2.24, 20.19], [-6.3, -3.83, 20.49], [-4.5, -0.58, 23.09], [-6.3, -2.17, 23.38], [-4.5, -4.38, 25.45], [-6.3, -2.78, 25.75], [-4.51, -1.71, 28.43], [-6.31, -0.11, 28.76], [-4.48, -2.26, 30.81], [-6.3, -3.84, 31.17], [-8.11, -6.17, 7.2], [-2.7, -4.57, 7.51], [-8.1, -6.76, 9.54], [-2.7, -8.36, 9.85], [-8.1, -4.99, 12.57], [-2.7, -6.58, 12.86], [-8.1, -8.79, 14.93], [-2.7, -7.19, 15.23], [-8.1, -6.03, 17.83], [-2.7, -4.44, 18.12], [-8.1, -6.64, 20.19], [-2.7, -8.24, 20.49], [-8.1, -4.99, 23.09], [-2.7, -6.58, 23.38], [-8.1, -8.79, 25.45], [-2.7, -7.19, 25.75], [-8.08, -6.11, 28.45], [-2.7, -4.52, 28.75], [-8.08, -6.72, 30.81], [-2.68, -8.32, 31.12], [-0.9, -1.76, 7.2], [-2.7, -0.16, 7.51], [-0.9, -2.35, 9.54], [-2.7, -3.95, 9.85], [-0.9, -0.58, 12.57], [-2.7, -2.17, 12.86], [-8.1, -4.38, 14.93], [-2.7, -2.78, 15.23], [-0.9, -1.63, 17.83], [-2.7, -0.03, 18.12], [-0.9, -2.24, 20.19], [-2.7, -3.83, 20.49], [-0.9, -0.58, 23.09], [-2.7, -2.17, 23.38], [-8.1, -4.38, 25.45], [-2.7, -2.78, 25.75], [-0.91, -1.72, 28.44], [-2.71, -0.12, 28.67], [-0.93, -2.28, 30.83], [-2.71, -3.89, 31.11], [-4.5, -10.58, 7.2], [-6.3, -8.98, 7.51], [-4.5, -11.17, 9.54], [-6.3, -12.77, 9.85], [-4.5, -9.4, 12.57], [-6.3, -10.99, 12.86], [-4.5, -13.2, 14.93], [-6.3, -11.6, 15.23], [-4.5, -10.44, 17.83], [-6.3, -8.85, 18.12], [-4.5, -11.05, 20.19], [-6.3, -12.65, 20.49], [-4.5, -9.4, 23.09], [-6.3, -10.99, 23.38], [-4.5, -13.2, 25.45], [-6.3, -11.6, 25.75], [-4.51, -10.57, 28.5], [-6.3, -8.95, 28.78], [-4.52, -11.16, 30.87], [-6.32, -12.77, 31.09], [-8.11, -10.58, 7.2], [-2.7, -8.98, 7.51], [-8.1, -11.17, 9.54], [-9.9, -12.77, 9.85], [-8.1, -9.4, 12.57], [-9.91, -10.99, 12.86], [-8.1, -13.2, 14.93], [-9.91, -11.6, 15.23], [-8.1, -10.44, 17.83], [-2.7, -8.85, 18.12], [-8.1, -11.05, 20.19], [-9.91, -12.65, 20.49], [-8.1, -9.4, 23.09], [-9.91, -10.99, 23.38], [-8.1, -13.2, 25.45], [-9.91, -11.6, 25.75], [-8.11, -10.55, 28.46], [-2.71, -8.95, 28.77], [-8.11, -11.15, 30.81], [-9.91, -12.76, 31.15], [-8.09, -8.91, 46.56], [-8.3, -11.35, 45.39], [-3.37, -9.76, 45.4], [-5.84, -10.56, 44.42], [-9.44, -10.56, 43.09], [-9.66, -13.04, 41.98], [-4.72, -11.38, 41.98], [-4.49, -8.9, 40.85], [-8.09, -8.9, 39.62], [-8.32, -11.38, 38.47], [-3.36, -9.73, 38.47], [-5.84, -10.56, 37.38], [-9.44, -10.56, 36.03], [-6.98, -9.76, 35.07], [-9.2, -8.05, 35.06], [-4.5, -8.9, 33.91], [-3.59, -12.21, 46.56], [-7.4, -1.43, 45.39], [-6.07, -13.07, 45.4], [-4.93, -0.64, 44.42], [-1.34, -0.64, 43.09], [-1.56, -3.12, 41.98], [-3.82, -1.46, 41.98], [-7.19, -12.21, 40.85], [-3.59, -12.21, 39.62], [-7.42, -1.46, 38.48], [-6.06, -13.04, 38.48], [-4.95, -0.63, 37.38], [-1.33, -0.62, 36.04], [-9.67, -13.06, 35.04], [-4.69, -11.35, 35.06], [-7.15, -12.23, 33.97], [-2.68, -2.29, 46.56], [-2.89, -4.74, 45.39], [-5.17, -3.15, 45.4], [-7.64, -3.94, 44.42], [-4.04, -3.94, 43.09], [-4.26, -6.43, 41.98], [-6.52, -4.76, 41.98], [-6.29, -2.29, 40.85], [-2.69, -2.29, 39.62], [-2.92, -4.77, 38.48], [-5.16, -3.12, 38.48], [-7.64, -3.94, 37.39], [-4.04, -3.95, 36.04], [-1.56, -3.13, 35.08], [-3.8, -1.45, 35.08], [-6.29, -2.31, 33.95], [-5.39, -5.6, 46.56], [-5.59, -8.04, 45.39], [-7.87, -6.46, 45.4], [-3.13, -7.25, 44.42], [-6.74, -7.25, 43.09], [-6.96, -9.73, 41.98], [-9.22, -8.07, 41.98], [-1.79, -5.59, 40.85], [-5.39, -5.6, 39.62], [-5.62, -8.07, 38.48], [-7.86, -6.43, 38.48], [-3.14, -7.25, 37.38], [-6.73, -7.27, 36.04], [-4.28, -6.45, 35.07], [-6.51, -4.76, 35.09], [-1.81, -5.57, 33.94]], "relaxed_positions_A": [[-4.5, -6.17, 7.2], [-6.3, -4.57, 7.51], [-4.5, -6.76, 9.54], [-6.3, -8.36, 9.85], [-4.5, -4.99, 12.57], [-6.3, -6.58, 12.86], [-4.5, -8.79, 14.93], [-6.3, -7.19, 15.23], [-4.5, -6.03, 17.83], [-6.3, -4.44, 18.12], [-4.5, -6.64, 20.19], [-6.3, -8.24, 20.49], [-4.5, -4.99, 23.09], [-6.3, -6.58, 23.38], [-4.5, -8.79, 25.45], [-6.3, -7.19, 25.75], [-4.5, -6.11, 28.47], [-6.29, -4.51, 28.73], [-4.49, -6.71, 30.84], [-6.3, -8.31, 31.11], [-4.5, -1.76, 7.2], [-6.3, -0.16, 7.51], [-4.5, -2.35, 9.54], [-6.3, -3.95, 9.85], [-4.5, -0.58, 12.57], [-6.3, -2.17, 12.86], [-4.5, -4.38, 14.93], [-6.3, -2.78, 15.23], [-4.5, -1.63, 17.83], [-6.3, -0.03, 18.12], [-4.5, -2.24, 20.19], [-6.3, -3.83, 20.49], [-4.5, -0.58, 23.09], [-6.3, -2.17, 23.38], [-4.5, -4.38, 25.45], [-6.3, -2.78, 25.75], [-4.51, -1.7, 28.43], [-6.31, -0.1, 28.76], [-4.5, -2.27, 30.8], [-6.3, -3.88, 31.11], [-8.11, -6.17, 7.2], [-2.7, -4.57, 7.51], [-8.1, -6.76, 9.54], [-2.7, -8.36, 9.85], [-8.1, -4.99, 12.57], [-2.7, -6.58, 12.86], [-8.1, -8.79, 14.93], [-2.7, -7.19, 15.23], [-8.1, -6.03, 17.83], [-2.7, -4.44, 18.12], [-8.1, -6.64, 20.19], [-2.7, -8.24, 20.49], [-8.1, -4.99, 23.09], [-2.7, -6.58, 23.38], [-8.1, -8.79, 25.45], [-2.7, -7.19, 25.75], [-8.09, -6.1, 28.43], [-2.7, -4.51, 28.74], [-8.09, -6.7, 30.8], [-2.69, -8.31, 31.11], [-0.9, -1.76, 7.2], [-2.7, -0.16, 7.51], [-0.9, -2.35, 9.54], [-2.7, -3.95, 9.85], [-0.9, -0.58, 12.57], [-2.7, -2.17, 12.86], [-8.1, -4.38, 14.93], [-2.7, -2.78, 15.23], [-0.9, -1.63, 17.83], [-2.7, -0.03, 18.12], [-0.9, -2.24, 20.19], [-2.7, -3.83, 20.49], [-0.9, -0.58, 23.09], [-2.7, -2.17, 23.38], [-8.1, -4.38, 25.45], [-2.7, -2.78, 25.75], [-0.9, -1.7, 28.44], [-2.7, -0.1, 28.68], [-0.92, -2.29, 30.82], [-2.71, -3.89, 31.08], [-4.5, -10.58, 7.2], [-6.3, -8.98, 7.51], [-4.5, -11.17, 9.54], [-6.3, -12.77, 9.85], [-4.5, -9.4, 12.57], [-6.3, -10.99, 12.86], [-4.5, -13.2, 14.93], [-6.3, -11.6, 15.23], [-4.5, -10.44, 17.83], [-6.3, -8.85, 18.12], [-4.5, -11.05, 20.19], [-6.3, -12.65, 20.49], [-4.5, -9.4, 23.09], [-6.3, -10.99, 23.38], [-4.5, -13.2, 25.45], [-6.3, -11.6, 25.75], [-4.5, -10.54, 28.48], [-6.3, -8.93, 28.76], [-4.51, -11.13, 30.85], [-6.3, -12.74, 31.05], [-8.11, -10.58, 7.2], [-2.7, -8.98, 7.51], [-8.1, -11.17, 9.54], [-9.9, -12.77, 9.85], [-8.1, -9.4, 12.57], [-9.91, -10.99, 12.86], [-8.1, -13.2, 14.93], [-9.91, -11.6, 15.23], [-8.1, -10.44, 17.83], [-2.7, -8.85, 18.12], [-8.1, -11.05, 20.19], [-9.91, -12.65, 20.49], [-8.1, -9.4, 23.09], [-9.91, -10.99, 23.38], [-8.1, -13.2, 25.45], [-9.91, -11.6, 25.75], [-8.11, -10.52, 28.44], [-2.7, -8.93, 28.76], [-8.11, -11.13, 30.8], [-9.91, -12.74, 31.12], [-8.09, -8.91, 46.53], [-8.29, -11.35, 45.37], [-3.37, -9.77, 45.37], [-5.83, -10.56, 44.4], [-9.44, -10.56, 43.07], [-9.66, -13.04, 41.96], [-4.71, -11.38, 41.96], [-4.49, -8.9, 40.82], [-8.09, -8.9, 39.59], [-8.33, -11.38, 38.47], [-3.35, -9.73, 38.46], [-5.84, -10.56, 37.36], [-9.45, -10.55, 36.01], [-6.98, -9.76, 35.07], [-9.19, -8.04, 35.07], [-4.49, -8.9, 33.92], [-3.58, -12.21, 46.53], [-7.39, -1.43, 45.37], [-6.07, -13.07, 45.37], [-4.93, -0.64, 44.4], [-1.33, -0.64, 43.07], [-1.56, -3.12, 41.96], [-3.81, -1.46, 41.96], [-7.19, -12.21, 40.82], [-3.59, -12.21, 39.59], [-7.42, -1.46, 38.47], [-6.06, -13.04, 38.47], [-4.95, -0.63, 37.36], [-1.34, -0.62, 36.01], [-9.68, -13.06, 35.06], [-4.7, -11.35, 35.06], [-7.16, -12.23, 33.96], [-2.68, -2.29, 46.53], [-2.89, -4.74, 45.37], [-5.17, -3.15, 45.37], [-7.63, -3.94, 44.4], [-4.04, -3.94, 43.07], [-4.26, -6.43, 41.96], [-6.52, -4.77, 41.96], [-6.29, -2.29, 40.82], [-2.69, -2.29, 39.59], [-2.92, -4.77, 38.47], [-5.16, -3.12, 38.47], [-7.64, -3.95, 37.37], [-4.03, -3.95, 36.01], [-1.56, -3.12, 35.08], [-3.82, -1.46, 35.08], [-6.3, -2.3, 33.95], [-5.38, -5.6, 46.53], [-5.59, -8.05, 45.37], [-7.87, -6.46, 45.37], [-3.13, -7.25, 44.4], [-6.74, -7.25, 43.07], [-6.96, -9.73, 41.96], [-9.22, -8.07, 41.96], [-1.78, -5.6, 40.82], [-5.39, -5.6, 39.59], [-5.62, -8.07, 38.46], [-7.86, -6.43, 38.47], [-3.14, -7.25, 37.36], [-6.73, -7.26, 36.01], [-4.26, -6.45, 35.06], [-6.51, -4.76, 35.08], [-1.81, -5.57, 33.93]], "largest_force_eV_per_A": 0.043}, "run_times": ["structure search with the learned potential PET-MAD and D3 (184 atoms): 349 s on 16 vCPUs (AMD EPYC).", "r²SCAN+rVV10 potentials and edges of a bulk crystal in our DFT code (8 atoms): 6 s on 16 vCPUs (Intel Xeon).", "HSE06 band edges of a bulk crystal in our DFT code (8 atoms): 6 s on 16 vCPUs (AMD EPYC).", "r²SCAN+rVV10 relaxation of a slab in our DFT code, 3 runs (64 to 184 atoms): 46 to 345 s each on 16 vCPUs (AMD EPYC).", "r²SCAN+rVV10 single point of a slab in our DFT code, 2 runs (120 to 184 atoms): 104 to 502 s each on 60 vCPUs (Intel Xeon).", "r²SCAN+rVV10 single point of a slab in our DFT code (64 atoms): 175 s on 16 vCPUs (Intel Xeon)."]}